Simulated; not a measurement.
{"formula": "SrAlSi", "space_group": "P6_3/mmc", "property": "Bader charges", "method": {"name": "r²SCAN, with Bader's analysis of the density", "program": "our DFT code", "known_error": "In our tests on over 100 crystals, our DFT code's and VASP's mean charges of an element differed by 0.01 e in the median, and by about 0.3 e at most, in perchlorates, where our DFT code's match a calculation with all the electrons."}, "notes": ["A Bader charge is not an oxidation state: in a salt it's usually smaller, and in an alloy it also counts how the atoms share the space.", "Our own script averages the atoms' charges, and gives any maximum of the density on a bond between two like atoms of a non-metal or metalloid to those atoms.", "Electrons between the atoms, as in an electride, count as an atom's unless the density has a maximum there."], "structure": {"cell": {"a": 4.253, "c": 28.65}, "sites": [["Sr", "2a", 0, 0, 0], ["Sr", "4e", 0, 0, 0.1669], ["Al", "2c", "1/3", "2/3", 0.25], ["Al", "4f", "1/3", "2/3", 0.0858], ["Si", "2d", "1/3", "2/3", 0.75], ["Si", "4f", "1/3", "2/3", 0.5811]], "relaxed_in": "r²SCAN", "starting_structure": "a guess, made by putting other elements into another crystal's structure, and relaxing or resizing it with learned potentials"}, "values": {"mean_charges_e": {"Sr": 1.33, "Al": 1.14, "Si": -2.47}, "mean_basin_volumes_Å3": {"Sr": 20.4, "Al": 15.3, "Si": 39.0}}, "ground_state": {"method": "r²SCAN", "program": "our DFT code", "energy_above_hull_meV_per_atom": 0, "magnetic_order": "none"}, "run_times": {"this_property": ["Our DFT code, r²SCAN single point with Bader charges (18 atoms, 288 k-points): 12 s on 16 vCPUs (Intel Xeon)."]}}